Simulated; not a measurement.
{"series": "Guests in NiSi₂, between the sites", "what_changes": "the guest", "about": "These values are gathered from the members' own records, and the series may have further members that aren't given here. A pair of members is compared in the methods that have both. The methods disagree on it if two put it in opposite orders, each by more than any stated margin, and it's otherwise too close to tell if one is within that margin. Signs are counted likewise. A percentage is null where the mean size is within the margin. Agreement between methods doesn't show that they're right.", "quantities": [{"quantity": "the solution energy from the guest's element, in eV", "methods_and_checks": ["Calculated in the DFT code at 0 K, at r²SCAN's structures, which began from a learned potential's search. The other methods are single points. These solution energies haven't been checked against measurements."], "members": [{"member": "Li", "r²SCAN": 0.74, "PBEsol": 0.49, "RPBE": 0.47, "optB86b-vdW": 0.46}, {"member": "Be", "r²SCAN": 2.89, "PBEsol": 2.43, "RPBE": 2.27, "optB86b-vdW": 2.4}, {"member": "Na", "r²SCAN": 3.48, "PBEsol": 3.24, "RPBE": 3.19, "optB86b-vdW": 2.99}, {"member": "Mg", "r²SCAN": 3.02, "PBEsol": 2.65, "RPBE": 2.42, "optB86b-vdW": 2.45}, {"member": "Al", "note": "In its lowest form the guest has taken a host atom's site, and pushed that atom out.", "r²SCAN": 3.67, "PBEsol": 3.17, "RPBE": 2.88, "optB86b-vdW": 3.04}, {"member": "Ti", "r²SCAN": -0.41, "PBEsol": -0.72, "RPBE": -0.54, "optB86b-vdW": -0.65}, {"member": "V", "r²SCAN": -0.49, "PBEsol": -0.69, "RPBE": -0.5, "optB86b-vdW": -0.53}, {"member": "Cr", "r²SCAN": 0.3, "PBEsol": -0.21, "RPBE": -0.01, "optB86b-vdW": -0.03}, {"member": "Mn", "r²SCAN": 0.42, "PBEsol": -0.02, "RPBE": 0.21, "optB86b-vdW": 0.18}, {"member": "Fe", "note": "In its lowest form the guest has taken a host atom's site, and pushed that atom out.", "r²SCAN": 0.51, "PBEsol": -0.2, "RPBE": 0.23, "optB86b-vdW": 0.1}, {"member": "Co", "note": "In its lowest form the guest has taken a host atom's site, and pushed that atom out.", "r²SCAN": 0.35, "PBEsol": -0.08, "RPBE": 0.19, "optB86b-vdW": 0.15}, {"member": "Cu", "r²SCAN": 2.44, "PBEsol": 2.06, "RPBE": 2.03, "optB86b-vdW": 2.12}, {"member": "Zn", "note": "In its lowest form the guest has taken a host atom's site, and pushed that atom out.", "r²SCAN": 3.84, "PBEsol": 3.34, "RPBE": 3.2, "optB86b-vdW": 3.33}, {"member": "Ga", "note": "In its lowest form the guest has taken a host atom's site, and pushed that atom out.", "r²SCAN": 4.3, "PBEsol": 3.67, "RPBE": 3.46, "optB86b-vdW": 3.64}, {"member": "Ge", "note": "In its lowest form the guest has taken a host atom's site, and pushed that atom out.", "r²SCAN": 4.88, "PBEsol": 4.31, "RPBE": 3.92, "optB86b-vdW": 4.02}, {"member": "Nb", "r²SCAN": 0.25, "PBEsol": -0.08, "RPBE": -0.08, "optB86b-vdW": -0.02}, {"member": "Mo", "r²SCAN": 0.32, "PBEsol": -0.03, "RPBE": 0.03, "optB86b-vdW": 0.1}, {"member": "Ru", "note": "In its lowest form the guest has taken a host atom's site, and pushed that atom out.", "r²SCAN": 0.19, "PBEsol": 0.14, "RPBE": 0.23, "optB86b-vdW": 0.32}, {"member": "Rh", "note": "In its lowest form the guest has taken a host atom's site, and pushed that atom out.", "r²SCAN": 0.2, "PBEsol": 0.03, "RPBE": 0.11, "optB86b-vdW": 0.2}, {"member": "Pd", "note": "In its lowest form the guest has taken a host atom's site, and pushed that atom out.", "r²SCAN": 1.78, "PBEsol": 1.3, "RPBE": 1.36, "optB86b-vdW": 1.44}, {"member": "Ag", "note": "In its lowest form the guest has taken a host atom's site, and pushed that atom out.", "r²SCAN": 4.66, "PBEsol": 3.99, "RPBE": 3.92, "optB86b-vdW": 4.0}, {"member": "Cd", "note": "In its lowest form the guest has taken a host atom's site, and pushed that atom out.", "r²SCAN": 5.13, "PBEsol": 4.49, "RPBE": 4.35, "optB86b-vdW": 4.41}, {"member": "In", "note": "In its lowest form the guest has taken a host atom's site, and pushed that atom out.", "r²SCAN": 5.32, "PBEsol": 4.72, "RPBE": 4.54, "optB86b-vdW": 4.63}, {"member": "Sn", "note": "In its lowest form the guest has taken a host atom's site, and pushed that atom out.", "r²SCAN": 5.79, "PBEsol": 5.06, "RPBE": 4.75, "optB86b-vdW": 4.93}, {"member": "Sb", "note": "In its lowest form the guest has taken a host atom's site, and pushed that atom out.", "r²SCAN": 6.48, "PBEsol": 5.54, "RPBE": 5.21, "optB86b-vdW": 5.41}, {"member": "Ta", "r²SCAN": 0.69, "PBEsol": 0.37, "RPBE": 0.38, "optB86b-vdW": 0.42}, {"member": "W", "r²SCAN": 1.14, "PBEsol": 0.75, "RPBE": 0.79, "optB86b-vdW": 0.85}, {"member": "Re", "r²SCAN": 1.13, "PBEsol": 0.8, "RPBE": 0.82, "optB86b-vdW": 0.92}, {"member": "Os", "note": "In its lowest form the guest has taken a host atom's site, and pushed that atom out.", "r²SCAN": 0.6, "PBEsol": 0.61, "RPBE": 0.64, "optB86b-vdW": 0.74}, {"member": "Ir", "note": "In its lowest form the guest has taken a host atom's site, and pushed that atom out.", "r²SCAN": 0.17, "PBEsol": 0.11, "RPBE": 0.1, "optB86b-vdW": 0.23}, {"member": "Pt", "note": "In its lowest form the guest has taken a host atom's site, and pushed that atom out.", "r²SCAN": 1.07, "PBEsol": 0.78, "RPBE": 0.74, "optB86b-vdW": 0.88}, {"member": "Au", "note": "In its lowest form the guest has taken a host atom's site, and pushed that atom out.", "r²SCAN": 3.81, "PBEsol": 3.21, "RPBE": 3.14, "optB86b-vdW": 3.27}], "agreement": {"margin": 0.05, "all methods": {"on_each_member's_sign": {"agree": 25, "disagree": 4, "too_close_to_tell": 3}, "on_each_pair's_order": {"agree": 448, "disagree": 25, "too_close_to_tell": 23}}, "PBEsol against r²SCAN": {"on_each_member's_sign": {"agree": 25, "disagree": 4, "too_close_to_tell": 3}, "on_each_pair's_order": {"agree": 452, "disagree": 23, "too_close_to_tell": 21}, "mean_difference": -0.42, "mean_absolute_difference_as_percent_of_the_mean_size": 19.1, "mean_absolute_difference_in_changes_between_members_as_percent_of_their_mean_size": 10.3}, "RPBE against r²SCAN": {"on_each_member's_sign": {"agree": 29, "disagree": 1, "too_close_to_tell": 2}, "on_each_pair's_order": {"agree": 463, "disagree": 11, "too_close_to_tell": 22}, "mean_difference": -0.444, "mean_absolute_difference_as_percent_of_the_mean_size": 20.4, "mean_absolute_difference_in_changes_between_members_as_percent_of_their_mean_size": 15.9}, "optB86b-vdW against r²SCAN": {"on_each_member's_sign": {"agree": 30, "disagree": 0, "too_close_to_tell": 2}, "on_each_pair's_order": {"agree": 456, "disagree": 18, "too_close_to_tell": 22}, "mean_difference": -0.383, "mean_absolute_difference_as_percent_of_the_mean_size": 18.3, "mean_absolute_difference_in_changes_between_members_as_percent_of_their_mean_size": 14.2}}}, {"quantity": "the migration barrier as an interstitial, along the easiest direction, in eV", "methods_and_checks": ["Calculated in the DFT code at 0 K, at r²SCAN's structures, which began from a learned potential's search. The other methods are single points. Interstitials' barriers in compounds haven't been checked against measurements."], "members": [{"member": "Li", "r²SCAN": 2.43, "PBEsol": 2.3, "RPBE": 2.15, "optB86b-vdW": 2.26}, {"member": "Be", "r²SCAN": 0.8, "PBEsol": 0.84, "RPBE": 0.81, "optB86b-vdW": 0.77}, {"member": "Na", "r²SCAN": 2.31, "PBEsol": 2.14, "RPBE": 1.95, "optB86b-vdW": 2.14}, {"member": "Mg", "r²SCAN": 2.04, "PBEsol": 1.86, "RPBE": 1.76, "optB86b-vdW": 1.85}, {"member": "Al", "note": "In its lowest form the guest has taken a host atom's site, and pushed that atom out.", "r²SCAN": 1.53, "PBEsol": 1.36, "RPBE": 1.33, "optB86b-vdW": 1.36}, {"member": "Ti", "note": "Its own record lists a doubt.", "r²SCAN": 4.97, "PBEsol": 4.85, "RPBE": 4.33, "optB86b-vdW": 4.57}, {"member": "V", "note": "Its own record lists a doubt.", "r²SCAN": 5.54, "PBEsol": 5.51, "RPBE": 4.94, "optB86b-vdW": 5.24}, {"member": "Cr", "r²SCAN": 4.51, "PBEsol": 4.84, "RPBE": 4.21, "optB86b-vdW": 4.55}, {"member": "Mn", "r²SCAN": 3.68, "PBEsol": 3.86, "RPBE": 3.31, "optB86b-vdW": 3.57}, {"member": "Fe", "note": "In its lowest form the guest has taken a host atom's site, and pushed that atom out.", "r²SCAN": 3.56, "PBEsol": 3.71, "RPBE": 3.17, "optB86b-vdW": 3.43}, {"member": "Co", "note": "In its lowest form the guest has taken a host atom's site, and pushed that atom out.", "r²SCAN": 3.0, "PBEsol": 2.81, "RPBE": 2.57, "optB86b-vdW": 2.63}, {"member": "Cu", "r²SCAN": 1.34, "PBEsol": 1.27, "RPBE": 1.2, "optB86b-vdW": 1.2}, {"member": "Zn", "note": "In its lowest form the guest has taken a host atom's site, and pushed that atom out.", "r²SCAN": 1.16, "PBEsol": 1.08, "RPBE": 1.03, "optB86b-vdW": 1.01}, {"member": "Ga", "note": "In its lowest form the guest has taken a host atom's site, and pushed that atom out.", "r²SCAN": 1.4, "PBEsol": 1.31, "RPBE": 1.35, "optB86b-vdW": 1.28}, {"member": "Ge", "note": "In its lowest form the guest has taken a host atom's site, and pushed that atom out.", "r²SCAN": 1.07, "PBEsol": 0.74, "RPBE": 0.97, "optB86b-vdW": 0.97}, {"member": "Nb", "note": "Its own record lists a doubt.", "r²SCAN": 5.43, "PBEsol": 5.3, "RPBE": 4.85, "optB86b-vdW": 5.0}, {"member": "Mo", "note": "Its own record lists a doubt.", "r²SCAN": 5.46, "PBEsol": 5.45, "RPBE": 4.95, "optB86b-vdW": 5.11}, {"member": "Ru", "note": "In its lowest form the guest has taken a host atom's site, and pushed that atom out.", "r²SCAN": 3.97, "PBEsol": 3.69, "RPBE": 3.42, "optB86b-vdW": 3.5}, {"member": "Rh", "note": "In its lowest form the guest has taken a host atom's site, and pushed that atom out.", "r²SCAN": 2.84, "PBEsol": 2.71, "RPBE": 2.5, "optB86b-vdW": 2.56}, {"member": "Pd", "note": "In its lowest form the guest has taken a host atom's site, and pushed that atom out.", "r²SCAN": 1.59, "PBEsol": 1.56, "RPBE": 1.4, "optB86b-vdW": 1.44}, {"member": "Ag", "note": "In its lowest form the guest has taken a host atom's site, and pushed that atom out.", "r²SCAN": 1.03, "PBEsol": 0.94, "RPBE": 0.89, "optB86b-vdW": 0.89}, {"member": "Cd", "note": "In its lowest form the guest has taken a host atom's site, and pushed that atom out.", "r²SCAN": 1.92, "PBEsol": 1.75, "RPBE": 1.67, "optB86b-vdW": 1.69}, {"member": "In", "note": "In its lowest form the guest has taken a host atom's site, and pushed that atom out.", "r²SCAN": 2.29, "PBEsol": 2.08, "RPBE": 1.85, "optB86b-vdW": 1.9}, {"member": "Sn", "note": "In its lowest form the guest has taken a host atom's site, and pushed that atom out.", "r²SCAN": 2.03, "PBEsol": 1.92, "RPBE": 1.69, "optB86b-vdW": 1.71}, {"member": "Sb", "note": "In its lowest form the guest has taken a host atom's site, and pushed that atom out.", "r²SCAN": 1.69, "PBEsol": 1.65, "RPBE": 1.47, "optB86b-vdW": 1.47}, {"member": "Ta", "note": "Its own record lists a doubt.", "r²SCAN": 5.37, "PBEsol": 5.12, "RPBE": 4.68, "optB86b-vdW": 4.83}, {"member": "W", "r²SCAN": 5.53, "PBEsol": 5.45, "RPBE": 4.96, "optB86b-vdW": 5.09}, {"member": "Re", "r²SCAN": 4.94, "PBEsol": 4.92, "RPBE": 4.44, "optB86b-vdW": 4.55}, {"member": "Os", "note": "In its lowest form the guest has taken a host atom's site, and pushed that atom out.", "r²SCAN": 4.53, "PBEsol": 4.16, "RPBE": 3.89, "optB86b-vdW": 3.96}, {"member": "Ir", "note": "In its lowest form the guest has taken a host atom's site, and pushed that atom out.", "r²SCAN": 3.51, "PBEsol": 3.25, "RPBE": 3.02, "optB86b-vdW": 3.07}, {"member": "Pt", "note": "In its lowest form the guest has taken a host atom's site, and pushed that atom out.", "r²SCAN": 2.42, "PBEsol": 2.26, "RPBE": 2.1, "optB86b-vdW": 2.13}, {"member": "Au", "note": "In its lowest form the guest has taken a host atom's site, and pushed that atom out.", "r²SCAN": 1.93, "PBEsol": 1.78, "RPBE": 1.62, "optB86b-vdW": 1.64}], "agreement": {"margin": 0.05, "all methods": {"on_each_member's_sign": {"agree": 32, "disagree": 0}, "on_each_pair's_order": {"agree": 471, "disagree": 4, "too_close_to_tell": 21}}, "PBEsol against r²SCAN": {"on_each_member's_sign": {"agree": 32, "disagree": 0}, "on_each_pair's_order": {"agree": 479, "disagree": 2, "too_close_to_tell": 15}, "mean_difference": -0.105, "mean_absolute_difference_as_percent_of_the_mean_size": 5.0, "mean_absolute_difference_in_changes_between_members_as_percent_of_their_mean_size": 8.5}, "RPBE against r²SCAN": {"on_each_member's_sign": {"agree": 32, "disagree": 0}, "on_each_pair's_order": {"agree": 481, "disagree": 0, "too_close_to_tell": 15}, "mean_difference": -0.354, "mean_absolute_difference_as_percent_of_the_mean_size": 11.9, "mean_absolute_difference_in_changes_between_members_as_percent_of_their_mean_size": 12.0}, "optB86b-vdW against r²SCAN": {"on_each_member's_sign": {"agree": 32, "disagree": 0}, "on_each_pair's_order": {"agree": 477, "disagree": 1, "too_close_to_tell": 18}, "mean_difference": -0.264, "mean_absolute_difference_as_percent_of_the_mean_size": 8.9, "mean_absolute_difference_in_changes_between_members_as_percent_of_their_mean_size": 9.6}}}]}